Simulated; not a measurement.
{"formula": "La2GeO4(CO3)", "space_group": "P-1", "property": "dielectric response", "method": {"name": "r²SCAN perturbation theory, at 0 K", "program": "dft", "known_error": "In our tests against measurements, in r²SCAN, electronic permittivities of main-group and closed-shell compounds were typically 4% too high (65 crystals), and static ones under 20 were 4% off (85, mostly measured at room temperature)."}, "notes": ["The indices and the reflectance, at normal incidence, hold well below the gap and above the vibrations, and the polarisability is by Clausius and Mossotti's relation. A single permittivity is a mean over directions, and the single index and the reflectance follow from the mean electronic permittivity. The principal indices are listed lowest first, and the birefringence is their spread.", "Tensors have x along a and y in the plane of a and b, and a Born tensor is that of the atom at its site's listed position, with a row for each direction of the field. An element's sites are numbered in the structure's order.", "The listed frequencies are harmonic, at Γ and transverse, with each degenerate set given once. Stability away from Γ wasn't calculated.", "The remaining notes are on the crystal's structure and ground state.", "The gap in r²SCAN is typically 20 to 30% too narrow, by our tests."], "structure": {"cell": {"a": 6.822, "b": 6.882, "c": 7.107, "alpha": 94.92, "beta": 117.62, "gamma": 90.9}, "sites": [["La", "2i", 0.2105, 0.3665, 0.2922], ["La", "2i", 0.2482, 0.1002, 0.7917], ["Ge", "2i", 0.255, 0.8537, 0.273], ["C", "2i", 0.3225, 0.5961, 0.7697], ["O", "2i", 0.0046, 0.719, 0.0929], ["O", "2i", 0.1589, 0.0323, 0.4018], ["O", "2i", 0.1871, 0.7268, 0.7593], ["O", "2i", 0.2394, 0.4258, 0.665], ["O", "2i", 0.3815, 0.9802, 0.1516], ["O", "2i", 0.4113, 0.6836, 0.4388], ["O", "2i", 0.468, 0.3691, 0.1211]], "relaxed_in": "r²SCAN", "starting_structure": "a guess, made by putting other elements into another crystal's structure, and relaxing or resizing it with learned potentials"}, "values": {"static_permittivity": 14.2, "electronic_permittivity": 3.57, "ionic_permittivity": 10.6, "refractive_index": 1.89, "principal_refractive_indices": [1.837, 1.908, 1.924], "birefringence": 0.087, "reflectance_below_the_gap": 0.095, "electronic_polarisability_Å3_per_formula_unit": 16.2, "static_permittivity_tensor": [[14.2, -2.9, 0.9], [-2.9, 15.9, -0.4], [0.9, -0.4, 12.5]], "electronic_permittivity_tensor": [[3.63, -0.02, 0.12], [-0.02, 3.63, 0.07], [0.12, 0.07, 3.46]], "born_charges_e": [{"site": "La1", "mean": 4.2, "tensor": [[4.15, 0.23, 0.28], [0.16, 4.04, 0.26], [0.34, 0.05, 4.4]]}, {"site": "La2", "mean": 4.2, "tensor": [[4.29, -0.09, -0.07], [0.01, 4.18, -0.14], [-0.08, 0.08, 4.14]]}, {"site": "Ge", "mean": 3.28, "tensor": [[3.43, 0.12, -0.03], [-0.1, 3.41, -0.16], [0.01, -0.02, 3.0]]}, {"site": "C", "mean": 2.57, "tensor": [[3.01, -0.74, 1.1], [-0.39, 3.17, 1.12], [0.99, 0.84, 1.53]]}, {"site": "O1", "mean": -2.22, "tensor": [[-2.2, 0.14, -0.41], [0.16, -1.82, -0.37], [-0.41, -0.37, -2.64]]}, {"site": "O2", "mean": -2.24, "tensor": [[-2.2, -0.02, 0.22], [0.08, -2.27, -0.29], [0.26, -0.4, -2.26]]}, {"site": "O3", "mean": -1.79, "tensor": [[-2.27, 0.79, -0.22], [0.67, -2.3, -0.09], [-0.19, -0.17, -0.81]]}, {"site": "O4", "mean": -1.94, "tensor": [[-1.18, -0.17, 0.07], [-0.23, -2.9, -0.68], [0.04, -0.53, -1.73]]}, {"site": "O5", "mean": -2.17, "tensor": [[-2.72, -0.2, 0.4], [-0.13, -1.77, 0.52], [0.33, 0.48, -2.02]]}, {"site": "O6", "mean": -2.12, "tensor": [[-1.79, 0.12, -0.68], [0.07, -2.54, 0.3], [-0.69, 0.38, -2.03]]}, {"site": "O7", "mean": -1.78, "tensor": [[-2.52, -0.2, -0.65], [-0.3, -1.2, -0.45], [-0.6, -0.33, -1.6]]}], "infrared_active_frequencies_cm-1": [62, 109, 122, 140, 157, 163, 178, 189, 200, 206, 220, 243, 248, 271, 298, 330, 353, 378, 421, 425, 665, 680, 703, 712, 739, 781, 839, 1094, 1406, 1457], "permittivity_that_each_adds": [1.46, 0.43, 0.22, 0.32, 1.48, 1.17, 0.82, 0.64, 0.43, 0.46, 0.59, 0.18, 0.24, 0.18, 0.12, 0.52, 0.3, 0.17, 0.06, 0.11, 0.15, 0.02, 0.13, 0.03, 0.14, 0.03, 0.02, 0.0, 0.11, 0.09], "other_optical_frequencies_cm-1": [65, 86, 96, 113, 117, 126, 145, 163, 173, 178, 198, 215, 221, 234, 246, 250, 288, 304, 318, 337, 391, 414, 427, 668, 682, 703, 719, 762, 799, 844, 1096, 1376, 1462], "highest_polar_longitudinal_frequency_cm-1": 1518}, "ground_state": {"method": "r²SCAN", "program": "dft", "energy_above_hull_meV_per_atom": 0, "magnetic_order": "none"}, "notes_on_the_results": {"notes": ["Of the 10.6 that the ions add to the mean permittivity, 1.48 comes from the vibration at 157 cm⁻¹ (kinetic energy 54% O, 26% La and 15% Ge), 1.46 from that at 62 cm⁻¹ (68% La and 26% O) and 1.17 from that at 163 cm⁻¹ (54% O, 30% La and 16% Ge). The polar vibrations' mean frequency, weighted by what each adds and taken over inverse squares, is 127 cm⁻¹.", "The lowest optical vibration's kinetic energy is 68% La and 26% O, and the highest one's 74% C and 26% O.", "The structure's symmetry forbids piezoelectricity."]}, "run_times": {"this_property": ["r²SCAN DFPT Γ-point phonons, permittivity and Born charges with their ground state (22 atoms, 36 k-points, further k-points of its own for the field's response): 66 s on 16 vCPUs (AMD EPYC)."]}}